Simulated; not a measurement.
{"material": "Pnma SrV₂O₆(100) on R-3m SnSb₂Te₄(0001)", "family": "junctions of semiconductors and insulators", "design": {"substrate": "SnSb2Te4", "film": "SrV2O6", "fit": 1}, "method": "One abrupt interface between two stoichiometric slabs in vacuum, at 0 K, with the film strained to the substrate. Indices are on the axes of each space group's standard setting. Each crystal was relaxed beforehand in r²SCAN+rVV10 in VASP. The learned potential PET-MAD ranked its faces and endings, and with D3 chose the arrangement, and but for magnetic metals and some other magnets set the film's thinning and inner displacements and each slab's far face, which DFT holds as they are. r²SCAN+rVV10 in our DFT code (PAW, 480 eV, dipole correction) relaxed up to 6 Å on each side of the interface, and the same atoms of each slab alone, for up to three pairs of endings. The values are those of the pair with the highest work of separation less the cost of its two cuts, which is the potential's less what the bare slabs gain in DFT. Band edges are those of the unstrained bulk crystals in HSE06, plus any spin–orbit shift from r²SCAN in VASP, lined up by the atoms' potentials in each slab's middle, and followed to the interface along any field there.", "check_against_measurements": {"summary": "The valence offsets were compared with published measurements on 103 pairs, whatever face was measured, and the conduction offsets on 40, many of them derived from measured gaps. They were 0.91 and 0.93 eV off (root mean square). Half of the valence offsets were within 0.38 eV, but 19 missed by over 1 eV, and the worst by 3.9 eV. Sorted afterwards, those with a face that is said to be made neutral by a partly filled plane, or with a warning of a field, did no better than predicting no change, and those with a gap of over 6 eV were about 1.2 eV off. The work and the dipole are unchecked. About a fifth of the library was added after this comparison: most of its magnets, ordered alloys and semimetals, every crystal of over 24 atoms, and those with Pr, Nd or a noble gas.", "properties": {"valence offset": {"bar": "missed, with a mean error in a change of 0.92 eV, against a bar of 0.35 and 1.76 for predicting no change", "least_change_taken_as_resolved": "0.95 eV"}, "conduction offset": {"bar": "missed, with a mean error in a change of 0.70 eV, against a bar of 0.35 and 1.42 for predicting no change", "least_change_taken_as_resolved": "0.95 eV"}}}, "known_limit": "Our DFT code often warns that a k-mesh, which is shifted off Γ, lacks the crystal's symmetry. For 107 bulk crystals with that warning, the HSE06 gaps were within 0.1 eV of VASP's. Its effect on the slabs is untested.", "warnings": ["Spin–orbit coupling may close or invert SnSb₂Te₄'s gap, which these edges don't allow for, so they may be out by a few tenths of an eV.", "Only those faces of SrV₂O₆ that have small cells were tried, so it may have one of lower energy.", "Nothing tests how far the two crystals would react in time, or whether this interface could be grown. Other faces, endings or oxygen contents can give very different values."], "caution": "Some of these results are doubtful; see the notes after them.", "substrate": {"formula": "SnSb2Te4", "space_group": "R-3m", "lattice_lengths_A": [4.333, 4.333, 42.31], "face": "(0001)", "cells_in_the_ending": 1, "outer_planes_before_relaxing": "Te, Sb at 1.7 Å", "on_the_relaxed_bare_face": "each element's outermost atom lies at a depth of 0.0 Å for Te, 1.7 Å for Sb and 5.5 Å for Sn", "hse06_gap_eV": 0.22, "r2scan_rvv10_gap_without_spin_orbit_coupling_eV": 0.43, "spin_orbit_coupling_included": true, "bare_ionisation_energy_eV": 4.78, "bare_electron_affinity_eV": 4.57}, "film": {"formula": "SrV2O6", "space_group": "Pnma", "lattice_lengths_A": [9.663, 3.646, 12.536], "face": "(100)", "cells_in_the_ending": 1, "outer_planes_before_relaxing": "O, VO at 1.8 Å, O at 2.0 Å, SrO at 2.8 Å (the cut goes through a plane of V₂O₃, and leaves it partly filled, with VO)", "on_the_relaxed_bare_face": "each element's outermost atom lies at a depth of 0.0 Å for O, 1.5 Å for V and 2.6 Å for Sr", "note": "The lattice lengths are the unstrained crystal's, and the bare levels the strained film's.", "hse06_gap_eV": 4.21, "r2scan_rvv10_gap_without_spin_orbit_coupling_eV": 2.97, "spin_orbit_coupling_included": true, "bare_ionisation_energy_eV": 10.12, "bare_electron_affinity_eV": 5.91}, "fit": "2 cells of SrV₂O₆(100) on 6 of SnSb₂Te₄(0001), with [010] along [10-10], in 97.6 Å² and 228 atoms; the film is strained by +3.7% and +2.9% in the plane and −2.7% along its normal", "values": {"valence_offset_eV": -3.79, "conduction_offset_eV": 0.2, "work_of_separation_J_per_m2": 0.19, "shortest_distance_across_A": 2.87, "interface_dipole_eV": 1.55, "alignment": "straddling (type I), with the lower conduction edge in SnSb₂Te₄ and the higher valence edge in SnSb₂Te₄"}, "standard_errors": {"valence_offset_eV": 0.2, "conduction_offset_eV": 0.2, "interface_dipole_eV": 0.2}, "definitions": {"valence_offset_eV": "The film's valence edge less the substrate's.", "conduction_offset_eV": "The film's conduction edge less the substrate's.", "work_of_separation_J_per_m2": "The energy to part the interface into two relaxed slabs, with the film still strained.", "shortest_distance_across_A": "The shortest distance between an atom of the substrate and one of the film.", "interface_dipole_eV": "How far joining raises the film's levels against the substrate's, from where a common vacuum level puts them.", "standard_errors": "Rough allowances for tied endings, a field in a slab, charge in r²SCAN's bands or a semimetal's gap on the k-mesh. They aren't statistical, and leave out the method's own error."}, "search": ["the learned potential PET-MAD, with D3's dispersion, relaxed 32 placings, and has a work of separation of 0.32 J/m² for this one", "SnSb₂Te₄ ends, before relaxing and in one cell of its face, in Te, Sb at 1.7 Å", "SrV₂O₆ ends, before relaxing and in one cell of its face, in O, VO at 1.8 Å, O at 2.0 Å, SrO at 2.8 Å (the cut goes through a plane of V₂O₃, and leaves it partly filled, with VO)"], "other_endings": [], "bonding": "shortest distance across 2.87 Å (O–Te, the film's atom first); contacts within 1.17 times their covalent radii and 0.7 Å of both atoms' shortest: none", "structure": {"cell_A": [[0.0, 7.505, 0.0], [-12.999, 0.0, 0.0], [0.0, 0.0, 61.44]], "symbols": "Te Sb Te Sn Te Sb Te Te Sb Te Sn Te Sb Te Te Sb Te Sn Te Sb Te Te Sb Te Sn Te Sb Te Te Sb Te Sn Te Sb Te Te Sb Te Sn Te Sb Te Te Sb Te Sn Te Sb Te Te Sb Te Sn Te Sb Te Te Sb Te Sn Te Sb Te Te Sb Te Sn Te Sb Te Te Sb Te Sn Te Sb Te Te Sb Te Sn Te Sb Te O V O O O Sr O O V V O O O Sr O O O V V O O O Sr O O O V V O O O Sr O O O V V O O O Sr O O O V V O O O Sr O O O V V O O O Sr O O O V V O O Sr O O O V O O V O O O Sr O O V V O O O Sr O O O V V O O O Sr O O O V V O O O Sr O O O V V O O O Sr O O O V V O O O Sr O O O V V O O O Sr O O O V V O O Sr O O O V O", "substrate_atoms": 84, "positions_from_the_learned_potential_A": [[-6.5, 1.25, 6.56], [-8.66, 0.01, 8.22], [-8.67, 2.5, 10.21], [-6.5, 1.25, 12.08], [-8.67, 0.0, 13.96], [-8.67, 2.5, 15.94], [-6.5, 1.25, 17.6], [-8.67, 0.0, 20.67], [-8.67, 2.5, 22.33], [-6.5, 1.25, 24.3], [-8.67, -0.0, 26.18], [-8.64, 2.52, 28.01], [-6.49, 1.22, 30.08], [-6.51, 3.74, 31.75], [-8.66, 5.01, 6.56], [-10.83, 3.76, 8.22], [-10.83, 6.26, 10.21], [-8.67, 5.0, 12.08], [-10.83, 3.75, 13.96], [-10.83, 6.25, 15.94], [-8.67, 5.0, 17.6], [-10.83, 3.75, 20.67], [-10.83, 6.25, 22.33], [-8.67, 5.0, 24.3], [-10.83, 3.75, 26.18], [-10.83, 6.24, 28.02], [-8.67, 4.96, 30.06], [-8.69, 0.0, 31.7], [-2.16, 1.25, 6.56], [-4.33, 0.01, 8.22], [-4.33, 2.5, 10.21], [-2.17, 1.25, 12.08], [-4.33, 0.0, 13.96], [-4.33, 2.5, 15.94], [-2.17, 1.25, 17.6], [-4.33, 0.0, 20.67], [-4.33, 2.5, 22.33], [-2.17, 1.25, 24.3], [-4.33, -0.0, 26.18], [-4.36, 2.52, 28.02], [-2.18, 1.29, 30.0], [-2.21, 3.77, 31.66], [-4.33, 5.01, 6.56], [-6.5, 3.76, 8.22], [-6.5, 6.26, 10.21], [-4.33, 5.0, 12.08], [-6.5, 3.75, 13.96], [-6.5, 6.25, 15.94], [-4.33, 5.0, 17.6], [-6.5, 3.75, 20.67], [-6.5, 6.25, 22.33], [-4.33, 5.0, 24.3], [-6.5, 3.75, 26.18], [-6.5, 6.29, 27.99], [-4.35, 4.99, 30.07], [-4.32, 0.01, 31.72], [-10.83, 1.25, 6.56], [-12.99, 0.01, 8.22], [-0.0, 2.5, 10.21], [-10.83, 1.25, 12.08], [-13.0, 0.0, 13.96], [-0.0, 2.5, 15.94], [-10.83, 1.25, 17.6], [-13.0, 0.0, 20.67], [-13.0, 2.5, 22.33], [-10.83, 1.25, 24.3], [0.0, 0.0, 26.18], [-0.0, 2.47, 27.99], [-10.82, 1.3, 29.98], [-10.81, 3.75, 31.67], [-13.0, 5.01, 6.56], [-2.16, 3.76, 8.22], [-2.17, 6.26, 10.21], [-13.0, 5.0, 12.08], [-2.17, 3.75, 13.96], [-2.17, 6.25, 15.94], [-0.0, 5.0, 17.6], [-2.17, 3.75, 20.67], [-2.17, 6.25, 22.33], [-0.0, 5.0, 24.3], [-2.17, 3.75, 26.18], [-2.17, 6.23, 28.03], [-0.01, 5.04, 30.01], [-12.99, 0.01, 31.53], [-9.81, 0.05, 54.88], [-9.24, 0.05, 53.42], [-7.55, 0.05, 53.44], [-9.36, 1.93, 52.88], [-4.73, 0.05, 52.56], [-6.49, 1.92, 52.26], [-10.44, 0.05, 51.82], [-2.23, 0.06, 51.6], [-10.45, 1.89, 51.32], [-3.8, 0.05, 51.19], [-9.51, 1.9, 50.0], [-4.12, 1.93, 50.7], [-6.57, 0.04, 50.44], [-0.34, 0.06, 49.95], [-12.07, 1.93, 50.79], [-3.78, 0.06, 49.16], [-1.75, 1.94, 49.12], [-6.72, 0.02, 48.78], [-3.37, 1.93, 48.85], [-8.3, 0.03, 48.37], [-6.24, 1.9, 48.5], [-11.74, 0.0, 47.86], [-9.91, 1.91, 47.55], [-3.55, 1.93, 47.2], [-5.86, 0.02, 46.98], [-1.19, 0.13, 46.87], [-6.16, 1.87, 46.51], [-12.65, 7.5, 46.43], [-7.7, 2.01, 46.08], [-12.35, 1.9, 45.96], [-10.06, 0.06, 45.75], [-3.41, 0.03, 45.4], [-5.25, 1.88, 45.09], [-12.74, 0.02, 44.44], [-1.8, 1.96, 44.44], [-9.76, 0.09, 44.1], [-0.18, 1.86, 44.15], [-8.15, 7.5, 43.8], [-10.2, 1.92, 43.8], [-4.7, 0.07, 43.16], [-6.54, 1.91, 42.84], [-12.89, 1.89, 42.5], [-10.59, 0.05, 42.28], [-2.25, 7.45, 42.16], [-10.3, 1.95, 41.82], [-3.8, 0.08, 41.73], [-8.75, 1.82, 41.38], [-4.09, 1.92, 41.26], [-6.38, 0.02, 41.05], [-0.04, 0.03, 40.7], [-11.2, 1.94, 40.39], [-3.76, 0.04, 39.72], [-1.67, 1.89, 39.87], [-6.5, 0.02, 39.39], [-3.25, 1.92, 39.46], [-8.12, 0.01, 39.09], [-6.1, 1.9, 39.05], [-10.84, 0.02, 37.48], [-9.55, 1.89, 38.4], [-3.37, 1.91, 37.78], [-5.79, 0.02, 37.48], [-0.43, 0.04, 38.19], [-6.13, 1.9, 37.02], [-12.43, 0.02, 36.93], [-7.7, 1.91, 36.65], [-12.49, 1.91, 36.44], [-3.55, 0.02, 36.05], [-5.2, 1.92, 35.64], [-0.35, 0.02, 35.22], [-2.32, 1.82, 34.8], [-0.65, 1.92, 34.88], [-0.0, 2.15, 33.42], [-9.81, 3.81, 54.88], [-9.24, 3.8, 53.42], [-7.55, 3.8, 53.44], [-9.36, 5.68, 52.88], [-4.73, 3.81, 52.56], [-6.49, 5.67, 52.26], [-10.44, 3.8, 51.82], [-2.23, 3.81, 51.6], [-10.45, 5.65, 51.32], [-3.8, 3.81, 51.19], [-9.51, 5.66, 50.0], [-4.12, 5.68, 50.7], [-6.57, 3.79, 50.44], [-0.34, 3.81, 49.95], [-12.07, 5.69, 50.79], [-3.78, 3.81, 49.16], [-1.75, 5.69, 49.12], [-6.72, 3.77, 48.78], [-3.37, 5.68, 48.85], [-8.3, 3.79, 48.37], [-6.24, 5.65, 48.5], [-11.74, 3.75, 47.86], [-9.91, 5.66, 47.55], [-3.55, 5.69, 47.2], [-5.86, 3.77, 46.98], [-1.19, 3.89, 46.87], [-6.16, 5.62, 46.51], [-12.65, 3.74, 46.43], [-7.7, 5.76, 46.08], [-12.35, 5.65, 45.96], [-10.06, 3.81, 45.75], [-3.41, 3.79, 45.4], [-5.25, 5.63, 45.09], [-12.74, 3.77, 44.44], [-1.8, 5.71, 44.44], [-9.76, 3.85, 44.1], [-0.18, 5.61, 44.15], [-8.15, 3.75, 43.8], [-10.2, 5.68, 43.8], [-4.7, 3.82, 43.16], [-6.54, 5.66, 42.84], [-12.89, 5.64, 42.5], [-10.59, 3.8, 42.28], [-2.25, 3.69, 42.16], [-10.3, 5.7, 41.82], [-3.8, 3.83, 41.73], [-8.75, 5.57, 41.38], [-4.09, 5.67, 41.26], [-6.38, 3.77, 41.05], [-0.04, 3.79, 40.7], [-11.2, 5.69, 40.39], [-3.74, 3.79, 39.72], [-1.67, 5.67, 39.86], [-6.5, 3.77, 39.39], [-3.25, 5.67, 39.46], [-8.12, 3.76, 39.09], [-6.1, 5.65, 39.05], [-10.86, 3.77, 37.51], [-9.55, 5.64, 38.4], [-3.37, 5.66, 37.78], [-5.78, 3.77, 37.51], [-0.42, 3.76, 38.29], [-6.13, 5.64, 37.02], [-12.48, 3.77, 37.0], [-7.7, 5.63, 36.65], [-12.5, 5.64, 36.46], [-3.44, 3.78, 36.05], [-5.2, 5.62, 35.64], [-0.68, 3.77, 35.48], [-2.32, 5.72, 34.79], [-0.65, 5.63, 34.9], [-12.97, 5.39, 33.46]], "relaxed_positions_A": [[-6.5, 1.25, 6.56], [-8.66, 0.01, 8.22], [-8.67, 2.5, 10.21], [-6.5, 1.25, 12.08], [-8.67, 0.0, 13.96], [-8.67, 2.5, 15.94], [-6.5, 1.25, 17.6], [-8.67, 0.0, 20.67], [-8.67, 2.5, 22.33], [-6.5, 1.25, 24.3], [-8.67, 0.0, 26.18], [-8.63, 2.51, 28.05], [-6.5, 1.24, 30.08], [-6.49, 3.75, 31.74], [-8.66, 5.01, 6.56], [-10.83, 3.76, 8.22], [-10.83, 6.26, 10.21], [-8.67, 5.0, 12.08], [-10.83, 3.75, 13.96], [-10.83, 6.25, 15.94], [-8.67, 5.0, 17.6], [-10.83, 3.75, 20.67], [-10.83, 6.25, 22.33], [-8.67, 5.0, 24.3], [-10.83, 3.75, 26.18], [-10.83, 6.24, 28.06], [-8.67, 5.0, 30.08], [-8.69, 0.01, 31.71], [-2.16, 1.25, 6.56], [-4.33, 0.01, 8.22], [-4.33, 2.5, 10.21], [-2.17, 1.25, 12.08], [-4.33, 0.0, 13.96], [-4.33, 2.5, 15.94], [-2.17, 1.25, 17.6], [-4.33, 0.0, 20.67], [-4.33, 2.5, 22.33], [-2.17, 1.25, 24.3], [-4.33, 0.0, 26.18], [-4.35, 2.51, 28.06], [-2.18, 1.3, 30.02], [-2.21, 3.77, 31.67], [-4.33, 5.01, 6.56], [-6.5, 3.76, 8.22], [-6.5, 6.26, 10.21], [-4.33, 5.0, 12.08], [-6.5, 3.75, 13.96], [-6.5, 6.25, 15.94], [-4.33, 5.0, 17.6], [-6.5, 3.75, 20.67], [-6.5, 6.25, 22.33], [-4.33, 5.0, 24.3], [-6.5, 3.75, 26.18], [-6.5, 6.28, 28.03], [-4.34, 4.99, 30.07], [-4.31, 0.01, 31.73], [-10.83, 1.25, 6.56], [-12.99, 0.01, 8.22], [-0.0, 2.5, 10.21], [-10.83, 1.25, 12.08], [-13.0, 0.0, 13.96], [0.0, 2.5, 15.94], [-10.83, 1.25, 17.6], [-13.0, 0.0, 20.67], [-13.0, 2.5, 22.33], [-10.83, 1.25, 24.3], [0.0, 0.0, 26.18], [-0.0, 2.48, 28.03], [-10.81, 1.3, 30.01], [-10.8, 3.77, 31.68], [-13.0, 5.01, 6.56], [-2.16, 3.76, 8.22], [-2.17, 6.26, 10.21], [-13.0, 5.0, 12.08], [-2.17, 3.75, 13.96], [-2.17, 6.25, 15.94], [0.0, 5.0, 17.6], [-2.17, 3.75, 20.67], [-2.17, 6.25, 22.33], [0.0, 5.0, 24.3], [-2.17, 3.75, 26.18], [-2.17, 6.24, 28.06], [0.01, 5.05, 30.02], [-12.98, 0.02, 31.56], [-9.82, 0.05, 54.9], [-9.24, 0.05, 53.44], [-7.55, 0.05, 53.46], [-9.36, 1.93, 52.9], [-4.73, 0.05, 52.58], [-6.5, 1.92, 52.28], [-10.44, 0.05, 51.84], [-2.23, 0.05, 51.62], [-10.46, 1.89, 51.34], [-3.8, 0.05, 51.21], [-9.51, 1.9, 50.02], [-4.12, 1.93, 50.72], [-6.57, 0.03, 50.46], [-0.34, 0.06, 49.97], [-12.07, 1.93, 50.81], [-3.78, 0.05, 49.19], [-1.76, 1.94, 49.14], [-6.72, 0.02, 48.8], [-3.38, 1.92, 48.87], [-8.3, 0.03, 48.39], [-6.24, 1.9, 48.52], [-11.75, 0.0, 47.88], [-9.92, 1.91, 47.57], [-3.56, 1.93, 47.22], [-5.86, 0.02, 47.0], [-1.2, 0.13, 46.89], [-6.16, 1.86, 46.54], [-12.65, 7.49, 46.45], [-7.7, 2.01, 46.1], [-12.36, 1.9, 45.98], [-10.06, 0.05, 45.77], [-3.42, 0.03, 45.42], [-5.25, 1.88, 45.11], [-12.74, 0.02, 44.46], [-1.8, 1.95, 44.46], [-9.77, 0.09, 44.12], [-0.19, 1.85, 44.17], [-8.15, 7.5, 43.82], [-10.21, 1.92, 43.83], [-4.71, 0.06, 43.18], [-6.54, 1.91, 42.86], [-12.89, 1.88, 42.52], [-10.59, 0.04, 42.31], [-2.26, 7.44, 42.18], [-10.3, 1.95, 41.84], [-3.8, 0.07, 41.75], [-8.75, 1.82, 41.4], [-4.09, 1.92, 41.28], [-6.38, 0.01, 41.07], [-0.04, 0.03, 40.72], [-11.21, 1.94, 40.41], [-3.76, 0.04, 39.74], [-1.68, 1.89, 39.87], [-6.52, 0.02, 39.41], [-3.25, 1.92, 39.47], [-8.14, 0.01, 39.12], [-6.1, 1.89, 39.07], [-10.8, 0.02, 37.48], [-9.56, 1.89, 38.4], [-3.39, 1.91, 37.8], [-5.81, 0.02, 37.5], [-0.38, 0.04, 38.24], [-6.15, 1.91, 37.04], [-12.41, 0.03, 36.95], [-7.72, 1.91, 36.66], [-12.45, 1.92, 36.48], [-3.58, 0.02, 36.0], [-5.23, 1.93, 35.66], [-0.35, 0.02, 35.28], [-2.33, 1.83, 34.85], [-0.65, 1.92, 34.93], [-0.03, 2.17, 33.47], [-9.82, 3.8, 54.9], [-9.24, 3.8, 53.44], [-7.55, 3.8, 53.46], [-9.36, 5.68, 52.9], [-4.73, 3.8, 52.58], [-6.5, 5.67, 52.28], [-10.44, 3.8, 51.84], [-2.23, 3.81, 51.62], [-10.46, 5.64, 51.34], [-3.8, 3.8, 51.21], [-9.51, 5.66, 50.02], [-4.12, 5.68, 50.72], [-6.57, 3.79, 50.46], [-0.34, 3.81, 49.97], [-12.07, 5.69, 50.81], [-3.78, 3.81, 49.19], [-1.76, 5.69, 49.14], [-6.72, 3.77, 48.8], [-3.38, 5.68, 48.87], [-8.3, 3.78, 48.39], [-6.24, 5.65, 48.52], [-11.75, 3.75, 47.88], [-9.92, 5.66, 47.57], [-3.56, 5.69, 47.22], [-5.86, 3.77, 47.0], [-1.2, 3.88, 46.89], [-6.16, 5.62, 46.54], [-12.65, 3.74, 46.45], [-7.7, 5.76, 46.1], [-12.36, 5.65, 45.98], [-10.06, 3.81, 45.77], [-3.42, 3.78, 45.42], [-5.25, 5.63, 45.11], [-12.74, 3.77, 44.46], [-1.8, 5.71, 44.46], [-9.77, 3.84, 44.12], [-0.19, 5.61, 44.17], [-8.15, 3.75, 43.82], [-10.21, 5.67, 43.83], [-4.71, 3.82, 43.18], [-6.54, 5.66, 42.86], [-12.89, 5.64, 42.52], [-10.59, 3.8, 42.31], [-2.26, 3.69, 42.18], [-10.3, 5.7, 41.84], [-3.8, 3.83, 41.75], [-8.75, 5.57, 41.4], [-4.09, 5.67, 41.28], [-6.38, 3.77, 41.07], [-0.04, 3.78, 40.72], [-11.21, 5.69, 40.41], [-3.74, 3.79, 39.74], [-1.67, 5.67, 39.87], [-6.52, 3.77, 39.41], [-3.25, 5.67, 39.47], [-8.14, 3.76, 39.12], [-6.11, 5.65, 39.07], [-10.83, 3.77, 37.52], [-9.56, 5.64, 38.4], [-3.39, 5.66, 37.8], [-5.8, 3.77, 37.53], [-0.38, 3.76, 38.34], [-6.15, 5.64, 37.04], [-12.45, 3.77, 37.03], [-7.72, 5.64, 36.66], [-12.46, 5.63, 36.5], [-3.46, 3.78, 35.99], [-5.23, 5.62, 35.66], [-0.69, 3.77, 35.55], [-2.33, 5.72, 34.85], [-0.65, 5.63, 34.94], [-13.01, 5.38, 33.5]], "largest_force_eV_per_A": 0.015}, "notes_on_the_results": {"warnings": ["SrV₂O₆'s bare levels, and so the dipole, are those of its partly filled plane, and may be far from a real surface's. So may the line-up, where the crystals hardly bond.", "In r²SCAN's narrower gaps the two crystals' bands overlap, so charge that passes between them may make the offsets too small.", "The joined cell has rearranged, moving an atom of O in SrV₂O₆ by 1.4 Å, and another search could end elsewhere.", "Alone, the slab of SrV₂O₆ has rearranged, moving an atom of O by 1.3 Å, much as in the joined cell. Its bare levels are that slab's, and the work is measured against it."]}, "run_times": ["structure search with the learned potential PET-MAD and D3 (228 atoms): 544 s on 16 vCPUs (AMD EPYC).", "r²SCAN+rVV10 potentials and edges of a bulk crystal in our DFT code, 2 runs (7 to 36 atoms): 6 to 26 s each on 16 vCPUs (AMD EPYC, Intel Xeon).", "HSE06 band edges of a bulk crystal in our DFT code (7 atoms): 11 s on 16 vCPUs (AMD EPYC).", "HSE06 band edges of a bulk crystal in our DFT code (36 atoms): 17 s on 60 vCPUs (AMD EPYC).", "r²SCAN+rVV10 relaxation of a slab in our DFT code, 3 runs (84 to 228 atoms): 111 to 1,060 s each on 16 vCPUs (Intel Xeon).", "r²SCAN+rVV10 single point of a slab in our DFT code, 3 runs (84 to 228 atoms): 146 to 610 s each on 16 vCPUs (AMD EPYC, Intel Xeon)."]}